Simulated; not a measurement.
{"formula": "Rb2Ag2SiS4", "space_group": "C2/c", "property": "effective masses", "method": {"name": "r²SCAN+rVV10 without spin–orbit coupling or phonons, as the bare bands' conductivity masses, averaged over each edge's carriers at 300 K", "program": "The DFT code and BoltzTraP2 26.3.1", "known_error": "We have no test on bands as narrow as its holes', whose masses depend strongly on the functional, and whose real carriers often hop as small polarons, while in our tests the electrons' masses of 12 semiconductors were 8% off HSE06's."}, "notes": ["A carrier's mass is the harmonic mean over directions.", "The distance to the next band is the least at one k-point, among the states within 0.1 eV of the edge.", "Coordinates of k are in the reciprocal axes of the conventional cell.", "The remaining notes are on the crystal's structure and ground state.", "r²SCAN+rVV10 puts Cu's and Ag's filled d levels too high, so such a compound's gap is typically 0.6 to 1.1 eV too narrow, and can close."], "values": {"electron_mass_mₑ": 0.37, "electron_masses_by_direction_mₑ": {"at 8° from the normal to the ab plane": 0.29, "along b": 0.42, "at 8° from a": 0.46}, "electron_density_of_states_mass_mₑ": 0.37, "effective_density_of_conduction_states_at_300_K_per_cm3": 5.7e+18, "conduction_bottom_at": "Γ", "distance_to_the_next_conduction_band_eV": 0.55, "hole_mass_mₑ": 4.0, "hole_masses_by_direction_mₑ": {"at 12° from c": 2.3, "along b": 5.3, "at 12° from the normal to the bc plane": 8.0}, "hole_density_of_states_mass_mₑ": 5.1, "effective_density_of_valence_states_at_300_K_per_cm3": 2.9e+20, "valence_top_at": "near k = (0.47, 1, −0.15)", "distance_to_the_next_valence_band_eV": 0.06}, "structure": {"cell": {"a": 7.371, "b": 21.81, "c": 6.295, "beta": 115.83}, "sites": [["Rb", "4e", 0, 0.0587, 0.25], ["Rb", "4e", 0, 0.808, 0.25], ["Ag", "4e", 0, 0.3186, 0.25], ["Ag", "4e", 0, 0.4646, 0.25], ["Si", "4e", 0, 0.6229, 0.25], ["S", "8f", 0.1971, 0.3213, 0.6637], ["S", "8f", 0.1995, 0.4327, 0.0393]], "relaxed_in": "r²SCAN+rVV10", "starting_structure": "a guess, made by putting other elements into another crystal's structure, and relaxing or resizing it with learned potentials"}, "ground_state": {"method": "r²SCAN+rVV10", "program": "dft", "energy_above_hull_meV_per_atom": 0, "magnetic_order": "none"}, "run_times": {"this_property": ["r²SCAN+rVV10 single point with band energies, 6 runs (18 atoms, 24 k-points): from 5 s (bands at 46 k-points) to 42 s (bands at 320 k-points) on 16 vCPUs, summing to 2.7 min.", "r²SCAN+rVV10 single point with band energies (18 atoms, 24 k-points, bands at 1 k-point): 9 s on 4 vCPUs (Intel Xeon).", "BoltzTraP2, band interpolation and Boltzmann transport (18 atoms, 5 bands, 634 irreducible k-points): 17 s on 4 vCPUs (AMD EPYC).", "Together these used 44 vCPU-minutes."]}}